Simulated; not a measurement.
{"material": "amorphous Y₄₄Si₃₆Al₁₄Ti₆ oxynitride with 16% N", "family": "silicate, aluminate and oxynitride glasses", "design": {"Al": 14, "Mg": 0, "Sr": 0, "La": 0, "Y": 44, "Sc": 0, "Ta": 0, "Ti": 6, "nitrogen": 16}, "nominal_atomic_percent": {"Y": 17.03, "Si": 13.94, "Al": 5.42, "Ti": 2.32, "O": 51.48, "N": 9.81}, "method": "One small cell of this glass, which a learned potential quenched from the melt. r²SCAN in the DFT code relaxed the atoms without spin, in a cell whose volume the potential had set, and HSE06 was run on the result. A gap lies between a cell's highest filled and lowest empty levels at Γ, so tail and defect states count. The formation energy is from the elements' crystals and O₂ and N₂ molecules, with no correction. The quench is many orders of magnitude faster than any real melt's, and the glass has no hydrogen or pores, so a deposited film may be denser or lighter. This composition may crystallise, unmix or lose nitrogen when it is really melted.", "check_against_measurements": "None of these values has been checked against measurements.", "atoms_in_the_cell": {"Al": 5, "N": 8, "O": 41, "Si": 11, "Ti": 2, "Y": 13}, "shows_crystalline_order": false, "formation_energy_ev_per_atom": -3.03, "r2scan_gap_ev": 3.259, "hse06_gap_ev": 4.282, "relaxation": {"converged": true, "steps": 7, "energy_change_ev": -0.158, "largest_force_left_ev_per_angstrom": 0.042}, "structure_from_the_learned_potential": {"cubic_cell_side_angstrom": 10.136, "positions_angstrom": {"Al": [[7.39, 8.012, 4.718], [7.746, 1.174, 4.132], [6.176, 5.418, 3.826], [3.049, 9.14, 9.097], [5.882, 8.117, 8.059]], "N": [[3.934, 4.67, 9.163], [3.577, 9.621, 0.669], [6.07, 1.924, 4.417], [7.396, 2.213, 6.792], [5.767, 6.343, 0.519], [3.527, 8.731, 3.958], [8.403, 0.794, 2.37], [8.666, 6.074, 1.006]], "O": [[5.525, 6.196, 7.865], [1.706, 2.787, 9.087], [4.064, 8.121, 8.125], [6.053, 9.918, 8.213], [9.777, 4.807, 3.247], [1.363, 1.247, 1.253], [8.611, 1.517, 9.72], [6.57, 2.163, 0.941], [2.035, 3.68, 4.102], [7.394, 7.507, 8.951], [3.976, 4.035, 5.898], [7.659, 9.812, 5.044], [3.456, 0.781, 5.556], [9.89, 9.117, 7.573], [6.228, 7.139, 3.651], [0.981, 7.43, 3.805], [7.12, 4.456, 2.715], [8.747, 7.039, 5.48], [1.36, 7.402, 6.543], [9.779, 8.987, 0.902], [2.362, 0.385, 8.277], [1.294, 4.981, 0.361], [4.894, 2.126, 7.245], [2.884, 6.86, 2.168], [6.761, 4.282, 8.928], [9.153, 2.136, 4.755], [9.754, 6.394, 8.215], [2.922, 6.099, 4.79], [1.545, 7.962, 9.217], [3.417, 1.114, 2.927], [6.528, 4.844, 5.45], [7.193, 8.519, 1.252], [9.05, 3.264, 1.445], [9.109, 4.255, 6.512], [8.736, 8.437, 3.35], [1.25, 0.367, 4.193], [3.706, 2.366, 0.88], [4.572, 4.625, 3.417], [0.048, 2.05, 7.269], [1.624, 4.629, 7.021], [6.348, 8.014, 6.282]], "Si": [[5.516, 5.303, 9.303], [8.957, 2.603, 6.35], [2.602, 7.374, 3.698], [8.163, 1.902, 1.095], [2.887, 0.132, 4.195], [3.344, 4.516, 4.498], [0.517, 7.719, 7.922], [2.966, 0.906, 1.294], [8.561, 9.225, 1.948], [7.347, 7.012, 0.398], [8.61, 4.785, 2.104]], "Ti": [[2.714, 3.819, 0.042], [5.932, 3.078, 5.917]], "Y": [[0.726, 6.984, 1.208], [0.401, 5.575, 5.231], [0.118, 4.237, 8.568], [0.551, 2.358, 3.076], [5.231, 2.693, 2.506], [2.636, 2.294, 7.07], [5.604, 0.121, 6.111], [10.086, 8.947, 5.207], [3.32, 6.073, 7.284], [0.373, 0.528, 9.178], [6.435, 1.891, 8.814], [7.636, 5.989, 7.128], [4.821, 8.019, 1.859]]}}, "structure_relaxed_by_dft": {"cubic_cell_side_angstrom": 10.136, "positions_angstrom": {"Al": [[7.39, 7.992, 4.727], [7.735, 1.154, 4.145], [6.174, 5.413, 3.84], [3.066, 9.167, 9.075], [5.893, 8.096, 8.075]], "N": [[3.898, 4.725, 9.155], [3.583, 9.635, 0.652], [6.069, 1.918, 4.421], [7.418, 2.269, 6.824], [5.753, 6.369, 0.517], [3.524, 8.735, 3.958], [8.418, 0.779, 2.388], [8.649, 6.105, 1.056]], "O": [[5.536, 6.191, 7.893], [1.764, 2.838, 9.081], [4.059, 8.142, 8.085], [6.037, 9.891, 8.207], [9.765, 4.791, 3.25], [1.372, 1.281, 1.24], [8.621, 1.503, 9.743], [6.57, 2.121, 0.95], [2.052, 3.676, 4.058], [7.421, 7.506, 8.963], [3.978, 4.026, 5.895], [7.603, 9.796, 5.054], [3.419, 0.797, 5.54], [9.874, 9.102, 7.555], [6.222, 7.136, 3.653], [0.984, 7.441, 3.789], [7.101, 4.435, 2.713], [8.765, 7.042, 5.494], [1.361, 7.412, 6.54], [9.774, 8.987, 0.909], [2.348, 0.411, 8.282], [1.283, 5.02, 0.32], [4.904, 2.095, 7.251], [2.893, 6.84, 2.175], [6.713, 4.246, 8.978], [9.153, 2.107, 4.775], [9.767, 6.392, 8.222], [2.924, 6.095, 4.78], [1.523, 8.025, 9.208], [3.443, 1.102, 2.91], [6.536, 4.825, 5.454], [7.186, 8.529, 1.257], [9.023, 3.246, 1.475], [9.146, 4.275, 6.484], [8.721, 8.426, 3.362], [1.245, 0.361, 4.154], [3.705, 2.403, 0.88], [4.568, 4.62, 3.41], [0.058, 2.06, 7.284], [1.642, 4.642, 7.002], [6.372, 7.963, 6.301]], "Si": [[5.506, 5.301, 9.321], [8.976, 2.626, 6.358], [2.603, 7.375, 3.69], [8.159, 1.884, 1.105], [2.883, 0.141, 4.176], [3.35, 4.513, 4.497], [0.512, 7.718, 7.915], [2.972, 0.926, 1.282], [8.561, 9.214, 1.964], [7.343, 7.027, 0.408], [8.592, 4.78, 2.11]], "Ti": [[2.715, 3.866, 0.056], [5.955, 3.049, 5.935]], "Y": [[0.715, 6.995, 1.175], [0.406, 5.586, 5.226], [0.172, 4.251, 8.557], [0.532, 2.335, 3.067], [5.253, 2.7, 2.51], [2.687, 2.327, 7.082], [5.523, 0.043, 6.12], [10.087, 8.946, 5.196], [3.35, 6.086, 7.258], [0.346, 0.471, 9.155], [6.434, 1.844, 8.813], [7.636, 5.986, 7.13], [4.814, 8.022, 1.846]]}}, "run_times": ["a learned potential's quench at 7 K/ps in LAMMPS, 4 melts to a run, 4 runs (398 to 400 atoms): 3,611 to 6,013 s each on 4 vCPUs (AMD EPYC).", "a learned potential's quench of 6 small cells in LAMMPS (80 atoms): 284 s on 4 vCPUs (AMD EPYC).", "r²SCAN relaxation, 6 runs (80 to 83 atoms): 37 to 61 s each on 16 vCPUs (AMD EPYC, Intel Xeon).", "r²SCAN single point, 6 runs (80 to 83 atoms): 6 to 15 s each on 16 vCPUs (AMD EPYC, Intel Xeon).", "HSE06 single point, 6 runs (80 to 83 atoms): 16 to 24 s each on 16 vCPUs (AMD EPYC, Intel Xeon)."]}